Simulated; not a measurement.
{"series": "Thermal ALD from MoO2I2 and SiH4", "what_changes": "the film or its face", "about": "These values are gathered from the members' own records, and the series may have further members that aren't given here. A pair of members is compared in the methods that have both. The methods disagree on it if two put it in opposite orders, each by more than any stated margin, and it's otherwise too close to tell if one is within that margin. Signs are counted likewise. A percentage is null where the mean size is within the margin. Agreement between methods doesn't show that they're right.", "quantities": [{"quantity": "the lowest temperature at which the film grows, limited or not, in K", "methods_and_checks": ["Our own mean-field simulations of thermal ALD on one face of the film, every 25 °C from 50 to 650 °C, with rate constants from plane-wave DFT: rev-vdW-DF2's structures and vibrations, and each functional's single points. Doses are 10 Pa of the precursor for 2 s and 100 Pa of each co-reactant for 10 s. optB88-vdW is close kin to rev-vdW-DF2, and RPBE has no dispersion, which can give a molecule a false barrier to landing. The model has only the film's own surface and buries free carbon only where a quantity says so, so it can miss the decomposition that ends a real window. It assumes that by-products never return, so that an uphill cycle can run, that a dose of Si or B limits itself, and that just one layer of a compound film can react in a cycle, and mixes freely. It also assumes that H and a co-reactant's own species don't crowd the precursor's, though in DFT's layers they do. Many windows rest on that, so a note gives rev-vdW-DF2's value with shared crowding where it differs. Each cycle has its own list of steps, whose choice can change a carbon-bearing precursor's growth hundreds of times, and decide whether there is any. A full layer can jam, since a step's products need their whole size in it, which can give a false lack of growth. Growth can be very sensitive to those sizes: making one residue 7% smaller cut one cycle's a hundredfold, and giving fragments that differ only in H their own sizes, in place of one, moved some onsets by over 200 K, in several functionals alike. Growth counts as the film's where it's near its composition, the precursor doesn't go on depositing with its residues, and no one foreign solid stays favoured, with over one atom a nm² of its foreign elements on the face, through all the doses (in unlimited growth, the precursor's) of the last cycle, or of most of the last ones where they swing. One usually is after some dose, so a real film may be impure. Growth doesn't count as self-limited where a longer dose of the precursor, or of a co-reactant with Al or Zn, was found to raise the deposit steeply, to several layers. All four functionals put every checked deposition from a halide, a carbonyl or RuO4 too far uphill, by about half of its enthalpy's mean size, so a lack of growth, or etching, may be false even where they agree. This model missed our pass mark against published processes (70% of each outcome right, and temperatures within 50 K, better than guessing their median and 75% in order). So did an earlier version, whose cases guided its changes. It ran at its own doses, on flat faces, and is fitted to no case, but wasn't built blind to any. Growth counted, self-limited or not, at any temperature that the paper tried, unless one foreign solid stayed favoured. The figures are rev-vdW-DF2's. Its new cases are too few for a pass. Of 6 processes that grew the metal, it grew it in 3, but all of those are just old cases with one more dose. In 6 that grew an oxide or a nitride, it grew no metal, but nothing else either. For 7 precursors, its temperatures of decomposition were a mean 219 K from the published ones (42% of the absolute temperature; +162 K with its sign), or 120 K (23%; +40 K) if their carbon can become graphite, against 85 K for guessing their median. Many of the published ones are only upper bounds, and one is disputed. On the old cases, which are no test of the changes, it grew the metal in 19 of the 24 that did (RPBE in 4, and rev-vdW-DF2 in 2 if every adsorbate crowds every other), and wrongly in 3 of the 11 that didn't. It was off by 78 K (16%; +58 K) in 18 lowest reported temperatures of growth, against 47 K for guessing, and by 267 K (50%; +255 K) in 8 of decomposition, or 126 K (24%; +37 K) with graphite, against 86 K. Temperatures outside 50 to 650 °C count as those ends, and without graphite 9 of the 15 precursors didn't decompose below 650 °C. Most of the processes that grew the metal burn the ligands of Ru, Rh or Ir, and none confirms the model's growth from a chloride, or of a silicide or an aluminide. The model also missed our pass mark on published processes for Co, Cu, Ni, Pt, W and four nitrides, with no silicide or aluminide among them. They were listed beforehand, but the model was then changed after runs on closely related cycles, and a few weren't calculated. In rev-vdW-DF2 it grew the metal in 13 of 15 that did (7 if every adsorbate crowds every other, and 4 in RPBE), though two of those were only a Cu precursor's own decomposition. The count stayed at 13 until more of nitrogen's steps were added, which made it 14, but that came after these results had been seen, so the gain is no test. It grew the metal in just 2 of 12 more that had been set aside as poorer tests. It grew a conducting nitride in 2 of 10 that did, and only from 450 °C. Of 28 that gave an oxide, another nitride or nothing, it wrongly grew the conductor in 11 (4 with that crowding), and nothing in 14. With O₂ or O₃ as the only co-reactant, all 12 processes of Co, Cu, Ni and W really gave oxides, but it gave the metal in 7. It was off by a mean 122 K (23% of the absolute temperature; +89 K with its sign) in 11 lowest reported temperatures of growth, most of all on the nitrides, against 79 K for guessing their median. In 11 temperatures of decomposition, many only bounds and none on Cu or Ni, it was off by 264 K (51%; +264 K), or 135 K (26%; +84 K) with graphite, against 66 K. Those figures count as 650 °C the 2 that didn't grow below that, and the 7 that didn't decompose (1 with graphite)."], "members": [{"member": "Mo(110)", "note": "None up to 923 K in rev-vdW-DF2, r²SCAN+rVV10 and optB88-vdW. The cycles already deposit from 798 K in RPBE (solid Mo3Si), and only the favouring of that solid keeps this from counting. How much of it would form wasn't calculated. SiO leaves as fast as its vapour pressure in the model allows at 525 to 550 °C in RPBE. That rate is an upper bound, and the pressure can be several powers of ten off, so any etching, onset or end of growth there is unsure. In rev-vdW-DF2 MoO2I2's dose is over 10,000 times its vapour pressure at 50 to 75 °C, so it would probably just condense there. The model doesn't let it, so any growth there may be false. Near or below the simulated amounts of O*, DFT's layers rebuild the face or react, so their saturation is unsure, and a real face may go on reacting.", "RPBE": 823.0}, {"member": "Mo(111)", "note": "None up to 923 K in rev-vdW-DF2, r²SCAN+rVV10 and optB88-vdW. The cycles already deposit from 898 K in optB88-vdW (solid SiO2) and 723 K in RPBE (solid SiO2), and only the favouring of that solid keeps this from counting. How much of it would form wasn't calculated. MoO2I or MoO3 or SiO leaves as fast as its vapour pressure in the model allows at 550 to 650 °C in rev-vdW-DF2; 525 to 650 °C in optB88-vdW; 425 to 550 °C in RPBE. That rate is an upper bound, and the pressure can be several powers of ten off, so any etching, onset or end of growth there is unsure. In rev-vdW-DF2 MoO2I2's dose is over 10,000 times its vapour pressure at 50 to 75 °C, so it would probably just condense there. The model doesn't let it, so any growth there may be false. In rev-vdW-DF2 at 225 to 650 °C the cycles leave over 1.5 units of adsorbed oxide on each nm². Its crowding is from DFT's layers, which from 5 or 6 units a nm² are two storeys of linked oxide, so a real face may go on oxidising. Those curves are unsure among O*, and any oxyhalides keep their footprints. ", "RPBE": 823.0}, {"member": "Mo(321)", "note": "None up to 923 K in rev-vdW-DF2, r²SCAN+rVV10 and optB88-vdW. The cycles already deposit from 848 K in rev-vdW-DF2 (solid SiO2), 873 K in optB88-vdW (solid SiO2) and 723 K in RPBE (solid SiO2), and only the favouring of that solid keeps this from counting. How much of it would form wasn't calculated. In the model all sites are alike, and each fragment and top has the best place that was found, so on this face every site can act as the step's edge, and the terraces have no paths of their own. MoO3 or SiO leaves as fast as its vapour pressure in the model allows at 550 to 650 °C in rev-vdW-DF2; 550 to 650 °C in optB88-vdW; 425 to 525 °C in RPBE. That rate is an upper bound, and the pressure can be several powers of ten off, so any etching, onset or end of growth there is unsure. In rev-vdW-DF2 MoO2I2's dose is over 10,000 times its vapour pressure at 50 to 75 °C, so it would probably just condense there. The model doesn't let it, so any growth there may be false. Near or below the simulated amounts of O*, DFT's layers rebuild the face or react, so their saturation is unsure, and a real face may go on reacting.", "RPBE": 798.0}]}, {"quantity": "the lowest temperature at which the precursor by itself goes on depositing its metal, or a carbide, nitride, oxide or phosphide of it, in K", "methods_and_checks": ["Our own mean-field simulations of thermal ALD on one face of the film, every 25 °C from 50 to 650 °C, with rate constants from plane-wave DFT: rev-vdW-DF2's structures and vibrations, and each functional's single points. Doses are 10 Pa of the precursor for 2 s and 100 Pa of each co-reactant for 10 s. optB88-vdW is close kin to rev-vdW-DF2, and RPBE has no dispersion, which can give a molecule a false barrier to landing. The model has only the film's own surface and buries free carbon only where a quantity says so, so it can miss the decomposition that ends a real window. It assumes that by-products never return, so that an uphill cycle can run, that a dose of Si or B limits itself, and that just one layer of a compound film can react in a cycle, and mixes freely. It also assumes that H and a co-reactant's own species don't crowd the precursor's, though in DFT's layers they do. Many windows rest on that, so a note gives rev-vdW-DF2's value with shared crowding where it differs. Each cycle has its own list of steps, whose choice can change a carbon-bearing precursor's growth hundreds of times, and decide whether there is any. A full layer can jam, since a step's products need their whole size in it, which can give a false lack of growth. Growth can be very sensitive to those sizes: making one residue 7% smaller cut one cycle's a hundredfold, and giving fragments that differ only in H their own sizes, in place of one, moved some onsets by over 200 K, in several functionals alike. Growth counts as the film's where it's near its composition, the precursor doesn't go on depositing with its residues, and no one foreign solid stays favoured, with over one atom a nm² of its foreign elements on the face, through all the doses (in unlimited growth, the precursor's) of the last cycle, or of most of the last ones where they swing. One usually is after some dose, so a real film may be impure. Growth doesn't count as self-limited where a longer dose of the precursor, or of a co-reactant with Al or Zn, was found to raise the deposit steeply, to several layers. All four functionals put every checked deposition from a halide, a carbonyl or RuO4 too far uphill, by about half of its enthalpy's mean size, so a lack of growth, or etching, may be false even where they agree. This model missed our pass mark against published processes (70% of each outcome right, and temperatures within 50 K, better than guessing their median and 75% in order). So did an earlier version, whose cases guided its changes. It ran at its own doses, on flat faces, and is fitted to no case, but wasn't built blind to any. Growth counted, self-limited or not, at any temperature that the paper tried, unless one foreign solid stayed favoured. The figures are rev-vdW-DF2's. Its new cases are too few for a pass. Of 6 processes that grew the metal, it grew it in 3, but all of those are just old cases with one more dose. In 6 that grew an oxide or a nitride, it grew no metal, but nothing else either. For 7 precursors, its temperatures of decomposition were a mean 219 K from the published ones (42% of the absolute temperature; +162 K with its sign), or 120 K (23%; +40 K) if their carbon can become graphite, against 85 K for guessing their median. Many of the published ones are only upper bounds, and one is disputed. On the old cases, which are no test of the changes, it grew the metal in 19 of the 24 that did (RPBE in 4, and rev-vdW-DF2 in 2 if every adsorbate crowds every other), and wrongly in 3 of the 11 that didn't. It was off by 78 K (16%; +58 K) in 18 lowest reported temperatures of growth, against 47 K for guessing, and by 267 K (50%; +255 K) in 8 of decomposition, or 126 K (24%; +37 K) with graphite, against 86 K. Temperatures outside 50 to 650 °C count as those ends, and without graphite 9 of the 15 precursors didn't decompose below 650 °C. Most of the processes that grew the metal burn the ligands of Ru, Rh or Ir, and none confirms the model's growth from a chloride, or of a silicide or an aluminide. The model also missed our pass mark on published processes for Co, Cu, Ni, Pt, W and four nitrides, with no silicide or aluminide among them. They were listed beforehand, but the model was then changed after runs on closely related cycles, and a few weren't calculated. In rev-vdW-DF2 it grew the metal in 13 of 15 that did (7 if every adsorbate crowds every other, and 4 in RPBE), though two of those were only a Cu precursor's own decomposition. The count stayed at 13 until more of nitrogen's steps were added, which made it 14, but that came after these results had been seen, so the gain is no test. It grew the metal in just 2 of 12 more that had been set aside as poorer tests. It grew a conducting nitride in 2 of 10 that did, and only from 450 °C. Of 28 that gave an oxide, another nitride or nothing, it wrongly grew the conductor in 11 (4 with that crowding), and nothing in 14. With O₂ or O₃ as the only co-reactant, all 12 processes of Co, Cu, Ni and W really gave oxides, but it gave the metal in 7. It was off by a mean 122 K (23% of the absolute temperature; +89 K with its sign) in 11 lowest reported temperatures of growth, most of all on the nitrides, against 79 K for guessing their median. In 11 temperatures of decomposition, many only bounds and none on Cu or Ni, it was off by 264 K (51%; +264 K), or 135 K (26%; +84 K) with graphite, against 66 K. Those figures count as 650 °C the 2 that didn't grow below that, and the 7 that didn't decompose (1 with graphite)."], "members": [{"member": "Mo(110)", "note": "None up to 923 K in rev-vdW-DF2, r²SCAN+rVV10, optB88-vdW and RPBE. In rev-vdW-DF2 MoO2I2's dose is over 10,000 times its vapour pressure at 50 to 75 °C, so it would probably just condense there. The model doesn't let it, so any growth there may be false. Near or below the simulated amounts of O*, DFT's layers rebuild the face or react, so their saturation is unsure, and a real face may go on reacting."}, {"member": "Mo(111)", "note": "None up to 923 K in RPBE. MoO2I or MoO3 leaves as fast as its vapour pressure in the model allows at 550 and 650 °C in rev-vdW-DF2; 550 to 650 °C in optB88-vdW. That rate is an upper bound, and the pressure can be several powers of ten off, so any etching, onset or end of growth there is unsure. In rev-vdW-DF2 MoO2I2's dose is over 10,000 times its vapour pressure at 50 to 75 °C, so it would probably just condense there. The model doesn't let it, so any growth there may be false. In rev-vdW-DF2 at 225 to 650 °C the cycles leave over 1.5 units of adsorbed oxide on each nm². Its crowding is from DFT's layers, which from 5 or 6 units a nm² are two storeys of linked oxide, so a real face may go on oxidising. Those curves are unsure among O*, and any oxyhalides keep their footprints. ", "rev-vdW-DF2": 523.0, "r²SCAN+rVV10": 573.0, "optB88-vdW": 498.0}, {"member": "Mo(321)", "note": "None up to 923 K in r²SCAN+rVV10 and RPBE. In RPBE it may lie at a temperature above 673 K whose equations couldn't be integrated. In the model all sites are alike, and each fragment and top has the best place that was found, so on this face every site can act as the step's edge, and the terraces have no paths of their own. MoO3 leaves as fast as its vapour pressure in the model allows at 650 °C in rev-vdW-DF2. That rate is an upper bound, and the pressure can be several powers of ten off, so any etching, onset or end of growth there is unsure. In rev-vdW-DF2 MoO2I2's dose is over 10,000 times its vapour pressure at 50 to 75 °C, so it would probably just condense there. The model doesn't let it, so any growth there may be false. Near or below the simulated amounts of O*, DFT's layers rebuild the face or react, so their saturation is unsure, and a real face may go on reacting.", "rev-vdW-DF2": 523.0, "optB88-vdW": 523.0}], "agreement": {"margin": 25.0, "all methods": {"on_each_member's_sign": {"agree": 2, "disagree": 0}, "on_each_pair's_order": {"agree": 0, "disagree": 0, "too_close_to_tell": 1}}, "optB88-vdW against rev-vdW-DF2": {"on_each_member's_sign": {"agree": 2, "disagree": 0}, "on_each_pair's_order": {"agree": 0, "disagree": 0, "too_close_to_tell": 1}, "mean_difference": -12.5, "mean_absolute_difference_as_percent_of_the_mean_size": 2.4, "mean_absolute_difference_in_changes_between_members_as_percent_of_their_mean_size": null}}}, {"quantity": "the width of the film's window of self-limited growth up to 400 °C, in K (25 for each temperature in it)", "methods_and_checks": ["Our own mean-field simulations of thermal ALD on one face of the film, every 25 °C from 50 to 650 °C, with rate constants from plane-wave DFT: rev-vdW-DF2's structures and vibrations, and each functional's single points. Doses are 10 Pa of the precursor for 2 s and 100 Pa of each co-reactant for 10 s. optB88-vdW is close kin to rev-vdW-DF2, and RPBE has no dispersion, which can give a molecule a false barrier to landing. The model has only the film's own surface and buries free carbon only where a quantity says so, so it can miss the decomposition that ends a real window. It assumes that by-products never return, so that an uphill cycle can run, that a dose of Si or B limits itself, and that just one layer of a compound film can react in a cycle, and mixes freely. It also assumes that H and a co-reactant's own species don't crowd the precursor's, though in DFT's layers they do. Many windows rest on that, so a note gives rev-vdW-DF2's value with shared crowding where it differs. Each cycle has its own list of steps, whose choice can change a carbon-bearing precursor's growth hundreds of times, and decide whether there is any. A full layer can jam, since a step's products need their whole size in it, which can give a false lack of growth. Growth can be very sensitive to those sizes: making one residue 7% smaller cut one cycle's a hundredfold, and giving fragments that differ only in H their own sizes, in place of one, moved some onsets by over 200 K, in several functionals alike. Growth counts as the film's where it's near its composition, the precursor doesn't go on depositing with its residues, and no one foreign solid stays favoured, with over one atom a nm² of its foreign elements on the face, through all the doses (in unlimited growth, the precursor's) of the last cycle, or of most of the last ones where they swing. One usually is after some dose, so a real film may be impure. Growth doesn't count as self-limited where a longer dose of the precursor, or of a co-reactant with Al or Zn, was found to raise the deposit steeply, to several layers. All four functionals put every checked deposition from a halide, a carbonyl or RuO4 too far uphill, by about half of its enthalpy's mean size, so a lack of growth, or etching, may be false even where they agree. This model missed our pass mark against published processes (70% of each outcome right, and temperatures within 50 K, better than guessing their median and 75% in order). So did an earlier version, whose cases guided its changes. It ran at its own doses, on flat faces, and is fitted to no case, but wasn't built blind to any. Growth counted, self-limited or not, at any temperature that the paper tried, unless one foreign solid stayed favoured. The figures are rev-vdW-DF2's. Its new cases are too few for a pass. Of 6 processes that grew the metal, it grew it in 3, but all of those are just old cases with one more dose. In 6 that grew an oxide or a nitride, it grew no metal, but nothing else either. For 7 precursors, its temperatures of decomposition were a mean 219 K from the published ones (42% of the absolute temperature; +162 K with its sign), or 120 K (23%; +40 K) if their carbon can become graphite, against 85 K for guessing their median. Many of the published ones are only upper bounds, and one is disputed. On the old cases, which are no test of the changes, it grew the metal in 19 of the 24 that did (RPBE in 4, and rev-vdW-DF2 in 2 if every adsorbate crowds every other), and wrongly in 3 of the 11 that didn't. It was off by 78 K (16%; +58 K) in 18 lowest reported temperatures of growth, against 47 K for guessing, and by 267 K (50%; +255 K) in 8 of decomposition, or 126 K (24%; +37 K) with graphite, against 86 K. Temperatures outside 50 to 650 °C count as those ends, and without graphite 9 of the 15 precursors didn't decompose below 650 °C. Most of the processes that grew the metal burn the ligands of Ru, Rh or Ir, and none confirms the model's growth from a chloride, or of a silicide or an aluminide. The model also missed our pass mark on published processes for Co, Cu, Ni, Pt, W and four nitrides, with no silicide or aluminide among them. They were listed beforehand, but the model was then changed after runs on closely related cycles, and a few weren't calculated. In rev-vdW-DF2 it grew the metal in 13 of 15 that did (7 if every adsorbate crowds every other, and 4 in RPBE), though two of those were only a Cu precursor's own decomposition. The count stayed at 13 until more of nitrogen's steps were added, which made it 14, but that came after these results had been seen, so the gain is no test. It grew the metal in just 2 of 12 more that had been set aside as poorer tests. It grew a conducting nitride in 2 of 10 that did, and only from 450 °C. Of 28 that gave an oxide, another nitride or nothing, it wrongly grew the conductor in 11 (4 with that crowding), and nothing in 14. With O₂ or O₃ as the only co-reactant, all 12 processes of Co, Cu, Ni and W really gave oxides, but it gave the metal in 7. It was off by a mean 122 K (23% of the absolute temperature; +89 K with its sign) in 11 lowest reported temperatures of growth, most of all on the nitrides, against 79 K for guessing their median. In 11 temperatures of decomposition, many only bounds and none on Cu or Ni, it was off by 264 K (51%; +264 K), or 135 K (26%; +84 K) with graphite, against 66 K. Those figures count as 650 °C the 2 that didn't grow below that, and the 7 that didn't decompose (1 with graphite)."], "members": [{"member": "Mo(110)", "note": "SiO leaves as fast as its vapour pressure in the model allows at 525 to 550 °C in RPBE. That rate is an upper bound, and the pressure can be several powers of ten off, so any etching, onset or end of growth there is unsure. In rev-vdW-DF2 MoO2I2's dose is over 10,000 times its vapour pressure at 50 to 75 °C, so it would probably just condense there. The model doesn't let it, so any growth there may be false. Near or below the simulated amounts of O*, DFT's layers rebuild the face or react, so their saturation is unsure, and a real face may go on reacting.", "rev-vdW-DF2": 0.0, "r²SCAN+rVV10": 0.0, "optB88-vdW": 0.0, "RPBE": 0.0}, {"member": "Mo(111)", "note": "MoO2I or MoO3 or SiO leaves as fast as its vapour pressure in the model allows at 550 to 650 °C in rev-vdW-DF2; 525 to 650 °C in optB88-vdW; 425 to 550 °C in RPBE. That rate is an upper bound, and the pressure can be several powers of ten off, so any etching, onset or end of growth there is unsure. In rev-vdW-DF2 MoO2I2's dose is over 10,000 times its vapour pressure at 50 to 75 °C, so it would probably just condense there. The model doesn't let it, so any growth there may be false. In rev-vdW-DF2 at 225 to 650 °C the cycles leave over 1.5 units of adsorbed oxide on each nm². Its crowding is from DFT's layers, which from 5 or 6 units a nm² are two storeys of linked oxide, so a real face may go on oxidising. Those curves are unsure among O*, and any oxyhalides keep their footprints. ", "rev-vdW-DF2": 0.0, "r²SCAN+rVV10": 0.0, "optB88-vdW": 0.0, "RPBE": 0.0}, {"member": "Mo(321)", "note": "In the model all sites are alike, and each fragment and top has the best place that was found, so on this face every site can act as the step's edge, and the terraces have no paths of their own. MoO3 or SiO leaves as fast as its vapour pressure in the model allows at 550 to 650 °C in rev-vdW-DF2; 550 to 650 °C in optB88-vdW; 425 to 525 °C in RPBE. That rate is an upper bound, and the pressure can be several powers of ten off, so any etching, onset or end of growth there is unsure. In rev-vdW-DF2 MoO2I2's dose is over 10,000 times its vapour pressure at 50 to 75 °C, so it would probably just condense there. The model doesn't let it, so any growth there may be false. Near or below the simulated amounts of O*, DFT's layers rebuild the face or react, so their saturation is unsure, and a real face may go on reacting.", "rev-vdW-DF2": 0.0, "r²SCAN+rVV10": 0.0, "optB88-vdW": 0.0, "RPBE": 0.0}], "agreement": {"margin": 25.0, "all methods but RPBE": {"on_each_member's_sign": {"agree": 0, "disagree": 0, "too_close_to_tell": 3}, "on_each_pair's_order": {"agree": 0, "disagree": 0, "too_close_to_tell": 3}}, "all methods": {"on_each_member's_sign": {"agree": 0, "disagree": 0, "too_close_to_tell": 3}, "on_each_pair's_order": {"agree": 0, "disagree": 0, "too_close_to_tell": 3}}, "r²SCAN+rVV10 against rev-vdW-DF2": {"on_each_member's_sign": {"agree": 0, "disagree": 0, "too_close_to_tell": 3}, "on_each_pair's_order": {"agree": 0, "disagree": 0, "too_close_to_tell": 3}, "mean_difference": 0.0, "mean_absolute_difference_as_percent_of_the_mean_size": null, "mean_absolute_difference_in_changes_between_members_as_percent_of_their_mean_size": null}, "optB88-vdW against rev-vdW-DF2": {"on_each_member's_sign": {"agree": 0, "disagree": 0, "too_close_to_tell": 3}, "on_each_pair's_order": {"agree": 0, "disagree": 0, "too_close_to_tell": 3}, "mean_difference": 0.0, "mean_absolute_difference_as_percent_of_the_mean_size": null, "mean_absolute_difference_in_changes_between_members_as_percent_of_their_mean_size": null}, "RPBE against rev-vdW-DF2": {"on_each_member's_sign": {"agree": 0, "disagree": 0, "too_close_to_tell": 3}, "on_each_pair's_order": {"agree": 0, "disagree": 0, "too_close_to_tell": 3}, "mean_difference": 0.0, "mean_absolute_difference_as_percent_of_the_mean_size": null, "mean_absolute_difference_in_changes_between_members_as_percent_of_their_mean_size": null}}}]}